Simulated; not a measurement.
{"series": "Reactions of Ru(EtCp)2, by its Ru–EtCp, at models of a dielectric's sites", "what_changes": "the site", "about": "These values are gathered from the members' own records, and the series may have further members that aren't given here. A pair of members is compared in the methods that have both. The methods disagree on it if two put it in opposite orders, each by more than any stated margin, and it's otherwise too close to tell if one is within that margin. Signs are counted likewise. A percentage is null where the mean size is within the margin. Agreement between methods doesn't show that they're right.", "quantities": [{"quantity": "the reaction's enthalpy at 298 K, in kJ/mol", "methods_and_checks": ["Single points in def2-TZVPD in PySCF, on ωB97X-D3(BJ) structures (or in a few cases ωB97X-V's) that the learned potential OrbMol-v2 proposed, with harmonic thermal terms. Each is one reaction of free molecules in the gas, which was listed by rule, and the pair may react faster in another way. Against measurements on small molecules, ωB97M-V missed three of our five marks. Its reaction enthalpies are off by 7 kJ/mol on average (8%) in 27 cases with no transition metal, which passed, and by 20 (24%) in 14 with one, which missed. Its 16 rates of abstraction are off threefold on average, which passed. Its 12 other rates are off twentyfold, and their changes between like cases by 106%, which missed. The worst are its only two of transition metals: Ti(NMe2)4 with NH3 is ten million times too slow, for no known reason, and Fe(CO)4 with H2, which changes spin, 20,000 times too fast. Its 20 activation energies are off by 7 kJ/mol (42%), which missed. In that order CCSD(T), which lacks that Ti case, is off by 6%, 16%, elevenfold, eightfold and 21%. Four more cases have no calculated rate. Nearly all the rates are of silanes and germanes, and none is of Mo, W, Ru, Rh or Ir, nor of an exchange between centres, a silylation, an addition to an oxo or a transfer of O. The second reactant is a small molecule that stands for one site of a surface, and its other groups only cap the bonds that would go on into the solid. It's free in the gas, so it lacks the solid's stiffness, crowding and neighbouring sites, and a cap that bends round and binds can set a value or a trend. Each molecule is taken as a monomer, though some dimerise, as many of Al's do. No site's model was checked against a measurement on a surface. So a small difference between two sites may be chance."], "members": [{"member": "a hydride on nitride (silicon nitride, as SiH(NH2)3), at its Si–H: Ru(EtCp)2 + SiH(NH2)3 → RuH(EtCp) + Si(NH2)3(cyclo[C(CH2CH3)CHCHCHCH]) (EtCp is ethylcyclopentadienyl, C7H9)", "ωB97M-V": 353.8, "PW6B95-D3(BJ)": 365.3, "PBE0-D3(BJ)": 355.9, "r²SCAN-D4": 353.5}, {"member": "a phenolic hydroxyl (an oxidised carbon mask, or a resist, as C6H5OH), at its H–OC6H5: Ru(EtCp)2 + C6H5OH → Ru(OC6H5)(EtCp) + EtCpH (EtCp is ethylcyclopentadienyl, C7H9)", "note": "In the product the new group has bent back and binds the metal again (Ru–C 2.29 Å, order 0.21; Ru–C 2.29 Å, order 0.36), which lowers its enthalpy and entropy. A surface may not allow that, unless it's by a neighbouring group of the site itself.", "ωB97M-V": 226.8, "PW6B95-D3(BJ)": 225.2, "PBE0-D3(BJ)": 224.8, "r²SCAN-D4": 206.9}, {"member": "a silanol on nitride (silicon nitride, as Si(OH)(NH2)3), at its H–OSi(NH2)3: Ru(EtCp)2 + Si(OH)(NH2)3 → Ru(OSi(NH2)3)(EtCp) + EtCpH (EtCp is ethylcyclopentadienyl, C7H9)", "note": "In the product the new group has bent back and binds the metal again (Ru–N 2.20 Å, order 0.39), which lowers its enthalpy and entropy. A surface may not allow that, unless it's by a neighbouring group of the site itself. Its own record has other doubts.", "ωB97M-V": 199.8, "PW6B95-D3(BJ)": 201.7, "PBE0-D3(BJ)": 201.1, "r²SCAN-D4": 188.6}, {"member": "an amino group (silicon nitride, as Si(NH2)4), at its H–NHSi(NH2)3: Ru(EtCp)2 + Si(NH2)4 → Ru(NHSi(NH2)3)(EtCp) + EtCpH (EtCp is ethylcyclopentadienyl, C7H9)", "note": "In the product the new group has bent back and binds the metal again (Ru–N 2.21 Å, order 0.38), which lowers its enthalpy and entropy. A surface may not allow that, unless it's by a neighbouring group of the site itself.", "ωB97M-V": 208.3, "PW6B95-D3(BJ)": 209.6, "PBE0-D3(BJ)": 205.5, "r²SCAN-D4": 197.8}, {"member": "an amino group (silicon nitride, as Si(NH2)4), at its Si–NH2: Ru(EtCp)2 + Si(NH2)4 → Ru(EtCp)(NH2) + Si(NH2)3(cyclo[C(CH2CH3)CHCHCHCH]) (EtCp is ethylcyclopentadienyl, C7H9)", "ωB97M-V": 362.3, "PW6B95-D3(BJ)": 364.7, "PBE0-D3(BJ)": 355.4, "r²SCAN-D4": 348.6}], "agreement": {"margin": 4.0, "all methods": {"on_each_member's_sign": {"agree": 5, "disagree": 0}, "on_each_pair's_order": {"agree": 9, "disagree": 1}}, "PW6B95-D3(BJ) against ωB97M-V": {"on_each_member's_sign": {"agree": 5, "disagree": 0}, "on_each_pair's_order": {"agree": 9, "disagree": 0, "too_close_to_tell": 1}, "mean_difference": 3.1, "mean_absolute_difference_as_percent_of_the_mean_size": 1.4, "mean_absolute_difference_in_changes_between_members_as_percent_of_their_mean_size": 5.8}, "PBE0-D3(BJ) against ωB97M-V": {"on_each_member's_sign": {"agree": 5, "disagree": 0}, "on_each_pair's_order": {"agree": 9, "disagree": 0, "too_close_to_tell": 1}, "mean_difference": -1.66, "mean_absolute_difference_as_percent_of_the_mean_size": 1.1, "mean_absolute_difference_in_changes_between_members_as_percent_of_their_mean_size": 4.7}, "r²SCAN-D4 against ωB97M-V": {"on_each_member's_sign": {"agree": 5, "disagree": 0}, "on_each_pair's_order": {"agree": 9, "disagree": 1}, "mean_difference": -11.1, "mean_absolute_difference_as_percent_of_the_mean_size": 4.1, "mean_absolute_difference_in_changes_between_members_as_percent_of_their_mean_size": 9.0}}}, {"quantity": "the enthalpy of the fastest path's highest saddle over the free reactants at 298 K, in kJ/mol", "methods_and_checks": ["Single points in def2-TZVPD in PySCF, on ωB97X-D3(BJ) structures (or in a few cases ωB97X-V's) that the learned potential OrbMol-v2 proposed, with harmonic thermal terms. Each is one reaction of free molecules in the gas, which was listed by rule, and the pair may react faster in another way. Against measurements on small molecules, ωB97M-V missed three of our five marks. Its reaction enthalpies are off by 7 kJ/mol on average (8%) in 27 cases with no transition metal, which passed, and by 20 (24%) in 14 with one, which missed. Its 16 rates of abstraction are off threefold on average, which passed. Its 12 other rates are off twentyfold, and their changes between like cases by 106%, which missed. The worst are its only two of transition metals: Ti(NMe2)4 with NH3 is ten million times too slow, for no known reason, and Fe(CO)4 with H2, which changes spin, 20,000 times too fast. Its 20 activation energies are off by 7 kJ/mol (42%), which missed. In that order CCSD(T), which lacks that Ti case, is off by 6%, 16%, elevenfold, eightfold and 21%. Four more cases have no calculated rate. Nearly all the rates are of silanes and germanes, and none is of Mo, W, Ru, Rh or Ir, nor of an exchange between centres, a silylation, an addition to an oxo or a transfer of O. The second reactant is a small molecule that stands for one site of a surface, and its other groups only cap the bonds that would go on into the solid. It's free in the gas, so it lacks the solid's stiffness, crowding and neighbouring sites, and a cap that bends round and binds can set a value or a trend. Each molecule is taken as a monomer, though some dimerise, as many of Al's do. No site's model was checked against a measurement on a surface. So a small difference between two sites may be chance."], "members": [{"member": "a hydride on nitride (silicon nitride, as SiH(NH2)3), at its Si–H: Ru(EtCp)2 + SiH(NH2)3 → RuH(EtCp) + Si(NH2)3(cyclo[C(CH2CH3)CHCHCHCH]) (EtCp is ethylcyclopentadienyl, C7H9)", "note": "The highest saddle is also held by another of the model's groups (Ru–N 2.15 Å, order 0.43). Unless that is a neighbouring group of the site itself, a surface may not offer it, so the saddle may lie too low.", "ωB97M-V": 218.2, "PW6B95-D3(BJ)": 209.9, "PBE0-D3(BJ)": 204.3, "r²SCAN-D4": 201.4}, {"member": "a phenolic hydroxyl (an oxidised carbon mask, or a resist, as C6H5OH), at its H–OC6H5: Ru(EtCp)2 + C6H5OH → Ru(OC6H5)(EtCp) + EtCpH (EtCp is ethylcyclopentadienyl, C7H9)", "ωB97M-V": 185.3, "PW6B95-D3(BJ)": 185.4, "PBE0-D3(BJ)": 174.7, "r²SCAN-D4": 153.8}, {"member": "a silanol on nitride (silicon nitride, as Si(OH)(NH2)3), at its H–OSi(NH2)3: Ru(EtCp)2 + Si(OH)(NH2)3 → Ru(OSi(NH2)3)(EtCp) + EtCpH (EtCp is ethylcyclopentadienyl, C7H9)", "note": "The highest saddle is also held by another of the model's groups (Ru–N 2.18 Å, order 0.42). Unless that is a neighbouring group of the site itself, a surface may not offer it, so the saddle may lie too low. Its own record has other doubts.", "ωB97M-V": 165.2, "PW6B95-D3(BJ)": 169.1, "PBE0-D3(BJ)": 154.9, "r²SCAN-D4": 141.4}, {"member": "an amino group (silicon nitride, as Si(NH2)4), at its H–NHSi(NH2)3: Ru(EtCp)2 + Si(NH2)4 → Ru(NHSi(NH2)3)(EtCp) + EtCpH (EtCp is ethylcyclopentadienyl, C7H9)", "note": "The highest saddle is also held by another of the model's groups (Ru–N 2.19 Å, order 0.41). Unless that is a neighbouring group of the site itself, a surface may not offer it, so the saddle may lie too low.", "ωB97M-V": 195.0, "PW6B95-D3(BJ)": 196.0, "PBE0-D3(BJ)": 176.9, "r²SCAN-D4": 166.9}], "agreement": {"margin": 4.0, "all methods": {"on_each_member's_sign": {"agree": 4, "disagree": 0}, "on_each_pair's_order": {"agree": 5, "disagree": 0, "too_close_to_tell": 1}}, "PW6B95-D3(BJ) against ωB97M-V": {"on_each_member's_sign": {"agree": 4, "disagree": 0}, "on_each_pair's_order": {"agree": 6, "disagree": 0}, "mean_difference": -0.825, "mean_absolute_difference_as_percent_of_the_mean_size": 1.7, "mean_absolute_difference_in_changes_between_members_as_percent_of_their_mean_size": 22.2}, "PBE0-D3(BJ) against ωB97M-V": {"on_each_member's_sign": {"agree": 4, "disagree": 0}, "on_each_pair's_order": {"agree": 5, "disagree": 0, "too_close_to_tell": 1}, "mean_difference": -13.2, "mean_absolute_difference_as_percent_of_the_mean_size": 6.9, "mean_absolute_difference_in_changes_between_members_as_percent_of_their_mean_size": 15.8}, "r²SCAN-D4 against ωB97M-V": {"on_each_member's_sign": {"agree": 4, "disagree": 0}, "on_each_pair's_order": {"agree": 6, "disagree": 0}, "mean_difference": -25.0, "mean_absolute_difference_as_percent_of_the_mean_size": 13.1, "mean_absolute_difference_in_changes_between_members_as_percent_of_their_mean_size": 28.7}}}]}